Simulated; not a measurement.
{"series": "Ordered monolayers: R = 11-hydroxyundecyl; bare RuAl(110); 3.99 molecules per nm²", "what_changes": "the head", "about": "These values are gathered from the members' own records, and the series may have further members that aren't given here. A pair of members is compared in the methods that have both. The methods disagree on it if two put it in opposite orders, each by more than any stated margin, and it's otherwise too close to tell if one is within that margin. Signs are counted likewise. A percentage is null where the mean size is within the margin. Agreement between methods doesn't show that they're right.", "quantities": [{"quantity": "the energy of the equation, per molecule, in eV", "methods_and_checks": ["Plane-wave PAW DFT in VASP 6.6.1, at 0 K with no vibrations. rev-vdW-DF2 relaxed the structures, and r²SCAN+rVV10, optB88-vdW and BEEF-vdW are single points on those. These calculations missed our marks against measured monolayers, as their changes of work function are off by 69 to 87%, mostly too negative, and their energies are unchecked. A second, harder search of 55 random layers found a packing over 0.1 eV lower for 3 of them, by up to 0.3 eV (16%). It moved their changes of work function, which depend strongly on the packing, by about 0.14 eV (12%) on average, and by up to 1.6 eV."], "members": [{"member": "R–COOH → RCOO* + ½ H₂", "rev-vdW-DF2": -2.22, "r²SCAN+rVV10": -2.3, "optB88-vdW": -2.68, "BEEF-vdW": -1.75}, {"member": "R–PO(OH)₂ → RPO₃H* + ½ H₂", "rev-vdW-DF2": -2.82, "r²SCAN+rVV10": -2.94, "optB88-vdW": -3.35, "BEEF-vdW": -2.18}, {"member": "R–SH → RS* + ½ H₂", "rev-vdW-DF2": -3.14, "r²SCAN+rVV10": -3.27, "optB88-vdW": -3.43, "BEEF-vdW": -2.57}], "agreement": {"margin": 0.1, "all methods": {"on_each_member's_sign": {"agree": 3, "disagree": 0}, "on_each_pair's_order": {"agree": 2, "disagree": 0, "too_close_to_tell": 1}}, "r²SCAN+rVV10 against rev-vdW-DF2": {"on_each_member's_sign": {"agree": 3, "disagree": 0}, "on_each_pair's_order": {"agree": 3, "disagree": 0}, "mean_difference": -0.11, "mean_absolute_difference_as_percent_of_the_mean_size": 4.0, "mean_absolute_difference_in_changes_between_members_as_percent_of_their_mean_size": 5.4}, "optB88-vdW against rev-vdW-DF2": {"on_each_member's_sign": {"agree": 3, "disagree": 0}, "on_each_pair's_order": {"agree": 2, "disagree": 0, "too_close_to_tell": 1}, "mean_difference": -0.427, "mean_absolute_difference_as_percent_of_the_mean_size": 15.6, "mean_absolute_difference_in_changes_between_members_as_percent_of_their_mean_size": 26.1}, "BEEF-vdW against rev-vdW-DF2": {"on_each_member's_sign": {"agree": 3, "disagree": 0}, "on_each_pair's_order": {"agree": 3, "disagree": 0}, "mean_difference": 0.56, "mean_absolute_difference_as_percent_of_the_mean_size": 20.5, "mean_absolute_difference_in_changes_between_members_as_percent_of_their_mean_size": 18.5}}}, {"quantity": "the change of work function, in eV", "methods_and_checks": ["Plane-wave PAW DFT in VASP 6.6.1, at 0 K with no vibrations. rev-vdW-DF2 relaxed the structures, and r²SCAN+rVV10, optB88-vdW and BEEF-vdW are single points on those. These calculations missed our marks against measured monolayers, as their changes of work function are off by 69 to 87%, mostly too negative, and their energies are unchecked. A second, harder search of 55 random layers found a packing over 0.1 eV lower for 3 of them, by up to 0.3 eV (16%). It moved their changes of work function, which depend strongly on the packing, by about 0.14 eV (12%) on average, and by up to 1.6 eV."], "members": [{"member": "R–COOH → RCOO* + ½ H₂", "rev-vdW-DF2": -1.09, "r²SCAN+rVV10": -1.09, "optB88-vdW": -1.03, "BEEF-vdW": -0.93}, {"member": "R–PO(OH)₂ → RPO₃H* + ½ H₂", "rev-vdW-DF2": -0.83, "r²SCAN+rVV10": -0.83, "optB88-vdW": -0.78, "BEEF-vdW": -0.71}, {"member": "R–SH → RS* + ½ H₂", "rev-vdW-DF2": -1.18, "r²SCAN+rVV10": -1.2, "optB88-vdW": -1.14, "BEEF-vdW": -1.05}], "agreement": {"margin": 0.3, "all methods": {"on_each_member's_sign": {"agree": 3, "disagree": 0}, "on_each_pair's_order": {"agree": 1, "disagree": 0, "too_close_to_tell": 2}}, "r²SCAN+rVV10 against rev-vdW-DF2": {"on_each_member's_sign": {"agree": 3, "disagree": 0}, "on_each_pair's_order": {"agree": 1, "disagree": 0, "too_close_to_tell": 2}, "mean_difference": -0.00667, "mean_absolute_difference_as_percent_of_the_mean_size": 0.6, "mean_absolute_difference_in_changes_between_members_as_percent_of_their_mean_size": null}, "optB88-vdW against rev-vdW-DF2": {"on_each_member's_sign": {"agree": 3, "disagree": 0}, "on_each_pair's_order": {"agree": 1, "disagree": 0, "too_close_to_tell": 2}, "mean_difference": 0.05, "mean_absolute_difference_as_percent_of_the_mean_size": 4.8, "mean_absolute_difference_in_changes_between_members_as_percent_of_their_mean_size": null}, "BEEF-vdW against rev-vdW-DF2": {"on_each_member's_sign": {"agree": 3, "disagree": 0}, "on_each_pair's_order": {"agree": 1, "disagree": 0, "too_close_to_tell": 2}, "mean_difference": 0.137, "mean_absolute_difference_as_percent_of_the_mean_size": 13.2, "mean_absolute_difference_in_changes_between_members_as_percent_of_their_mean_size": null}}}]}